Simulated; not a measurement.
{"material": "P6/mmm YSi₂(10-11) on Pnma YScO₃(100)", "family": "metals on semiconductors and insulators", "design": {"substrate": "YScO3", "film": "YSi2 P6/mmm", "fit": 1}, "method": "One abrupt interface between two stoichiometric slabs in vacuum, at 0 K, with the film strained to the substrate. Indices are on the axes of each space group's standard setting. Each crystal was relaxed beforehand in r²SCAN+rVV10 in VASP. The learned potential PET-MAD ranked its faces and endings, and with D3 chose the arrangement, and but for magnetic metals and some other magnets set the film's thinning and inner displacements and each slab's far face, which DFT holds as they are. r²SCAN+rVV10 in our DFT code (PAW, 480 eV, dipole correction) relaxed up to 6 Å on each side of the interface, and the same atoms of each slab alone, for up to three pairs of endings. The values are those of the pair with the highest work of separation less the cost of its two cuts, which is the potential's less what the bare slabs gain in DFT. Band edges are those of the unstrained bulk crystals in HSE06, plus any spin–orbit shift from r²SCAN in VASP, lined up by the atoms' potentials in each slab's middle, and followed to the interface along any field there.", "check_against_measurements": {"summary": "The barriers were compared with published measurements on 249 pairs, whatever face was measured and with a pair's two barriers related by its measured gap, and were 0.45 eV off for electrons and 0.53 for holes (root mean square), with the largest misses on wide gaps. Their differences between two substrates under one metal beat predicting none, though for electrons only narrowly without the gaps of over 5 eV, but those between two metals on one substrate didn't: they were 0.44 eV off against 0.38, though 70% of those measured at 0.2 eV or more had the right sign. The works were compared with those of 62 pairs, mostly from liquid drops on ceramics or glass and then raised by 28% (the median by which the solid metals' calculated surface energies exceed their liquids' measured surface tensions), and were 0.76 J/m² too high on average, most of all on nitrides, SiC and diamond, and their differences were worse than predicting none (1.04 against 0.54 J/m²). The dipole is unchecked. Where two metals' barriers were calculated to differ by 0.65 eV or more, the measured difference was typically a third of that, so a ranking of metals is the calculation's, and may not hold in real contacts. The 25 electron barriers that were calculated at 0.6 eV or less, with 1.5 eV or more for holes, were 0.5 eV too low on average. About a fifth of the library was added after this comparison: most of its magnets, ordered alloys and semimetals, every crystal of over 24 atoms, and those with Pr, Nd or a noble gas. Eleven electron barriers with those metals, seven of them Cr's, were then 0.77 eV off, or 0.43 without Cr on BN, which was 2.2 eV too low. Three more were stopped unfinished.", "properties": {"electron barrier": {"bar": "missed, with an error in a change of substrate of 0.63 eV, against a bar of 0.40 and 1.31 for predicting no change", "least_change_taken_as_resolved": "0.65 eV"}, "hole barrier": {"bar": "missed, with an error in a change of substrate of 0.80 eV, against a bar of 0.40 and 1.71 for predicting no change", "least_change_taken_as_resolved": "0.8 eV"}}, "failed": {"a barrier's change between two metals on one substrate": "an error of 0.44 eV, against a bar of 0.40 and 0.38 for predicting no change", "work of separation": "an error in a change of 1.04 J/m², against a bar of 0.45 and 0.54 for predicting no change"}}, "known_limit": "Against measurements of liquid metals on crystals with a gap, this method's works of separation did worse than predicting no change. They are those of ideal, clean faces, and can be many times the measured ones, above all on diamond, SiC and nitrides.", "warnings": ["Nothing tests how far the two crystals would react in time, or whether this interface could be grown. Other faces, endings or oxygen contents can give very different values."], "substrate": {"formula": "YScO3", "space_group": "Pnma", "lattice_lengths_A": [5.715, 7.888, 5.417], "face": "(100)", "cells_in_the_ending": 1, "outer_planes_before_relaxing": "O₂, YO at 0.8 Å, Sc₂ at 1.1 Å, YO at 1.4 Å", "on_the_relaxed_bare_face": "each element's outermost atom lies at a depth of 0.0 Å for O, 0.7 Å for Y and 0.9 Å for Sc", "hse06_gap_eV": 6.3, "r2scan_rvv10_gap_without_spin_orbit_coupling_eV": 5.03, "spin_orbit_coupling_included": true, "bare_ionisation_energy_eV": 7.09, "bare_electron_affinity_eV": 0.79}, "film": {"formula": "YSi2", "space_group": "P6/mmm", "lattice_lengths_A": [4.067, 4.067, 3.975], "face": "(10-11)", "cells_in_the_ending": 1, "outer_planes_before_relaxing": "Si, Y at 0.4 Å, Si at 0.9 Å, Si at 2.6 Å", "on_the_relaxed_bare_face": "each element's outermost atom lies at a depth of 0.0 Å for Si and 0.7 Å for Y", "note": "The lattice lengths are the unstrained crystal's, and the bare levels the strained film's.", "bare_work_function_eV": 4.13}, "fit": "4 cells of YSi₂(10-11) on 2 of YScO₃(100), with [1-210] along [010], in 85.5 Å² and 200 atoms; the film is strained by +2.0% and −3.0% in the plane and +1.4% along its normal", "values": {"electron_barrier_eV": 2.04, "hole_barrier_eV": 4.26, "work_of_separation_J_per_m2": 1.36, "shortest_distance_across_A": 1.79, "interface_dipole_eV": 1.3}, "standard_errors": {}, "definitions": {"electron_barrier_eV": "The substrate's conduction edge less the Fermi level.", "hole_barrier_eV": "The Fermi level less the substrate's valence edge.", "work_of_separation_J_per_m2": "The energy to part the interface into two relaxed slabs, with the film still strained.", "shortest_distance_across_A": "The shortest distance between an atom of the substrate and one of the film.", "interface_dipole_eV": "How far joining raises the film's levels against the substrate's, from where a common vacuum level puts them."}, "search": ["the learned potential PET-MAD, with D3's dispersion, relaxed 32 placings, and has a work of separation of 1.51 J/m² for this one", "YScO₃ ends, before relaxing and in one cell of its face, in O₂, YO at 0.8 Å, Sc₂ at 1.1 Å, YO at 1.4 Å", "YSi₂ ends, before relaxing and in one cell of its face, in Si, Y at 0.4 Å, Si at 0.9 Å, Si at 2.6 Å"], "other_endings": [], "bonding": "shortest distance across 1.79 Å (Si–O, the film's atom first); contacts within 1.17 times their covalent radii and 0.7 Å of both atoms' shortest: Si–O 1.2 per nm² at 1.79 Å, Y–O 4.7 per nm² at 2.27–2.37 Å, Si–Sc 4.7 per nm² at 2.85–3.23 Å, Si–Y 2.3 per nm² at 2.97–3.22 Å, Y–Y 1.2 per nm² at 3.59 Å", "structure": {"cell_A": [[0.0, 7.888, 0.0], [-10.834, 0.0, 0.0], [0.0, 0.0, 46.08]], "symbols": "O O Y O Sc Sc O Y O O O O Y O Sc Sc O Y O O O O Y O Sc Sc O Y O O O O Y O Sc Sc O Y O O O O Y O Sc Sc O Y O O O O Y O Sc Sc O Y O O O O Y O Sc Sc O Y O O O O Y O Sc Sc O Y O O O O Y O Sc Sc O Y O O O O Y O Sc Sc O Y O O O O Y O Sc Sc O Y O O O O Y O Sc Sc O Y O O O O Y O Sc Sc O Y O O O O Y O Sc Sc O Y O O Si Y Si Si Y Si Si Y Si Si Y Si Si Y Si Si Y Si Si Y Si Si Y Si Si Y Si Si Y Si Si Y Si Si Y Si Si Y Si Si Y Si Si Y Si Si Y Si Si Y Si Si Y Si Si Y Si Si Y Si", "substrate_atoms": 140, "positions_from_the_learned_potential_A": [[-1.98, 3.81, 6.96], [-1.98, 0.14, 6.96], [-2.62, 5.92, 7.63], [-4.84, 1.97, 7.41], [-5.59, 0.12, 7.82], [-5.59, 3.83, 7.82], [-0.51, 5.92, 7.97], [-2.76, 1.98, 7.97], [-3.84, 4.49, 8.92], [-3.84, 7.35, 8.92], [-1.02, 3.44, 9.56], [-1.02, 0.51, 9.57], [-5.27, 5.92, 10.23], [-3.43, 1.97, 10.24], [-2.74, 0.02, 10.6], [-2.74, 3.92, 10.6], [-2.03, 5.92, 10.85], [-0.11, 1.97, 10.99], [-4.37, 4.48, 11.75], [-4.37, 7.35, 11.75], [-1.68, 3.41, 12.36], [-1.68, 0.53, 12.36], [-2.81, 5.92, 13.1], [-4.71, 1.97, 13.13], [-5.42, 0.0, 13.46], [-5.42, 3.94, 13.46], [-0.7, 5.92, 13.79], [-2.61, 1.97, 13.82], [-3.73, 4.48, 14.56], [-3.73, 7.36, 14.56], [-1.03, 3.41, 15.22], [-1.03, 0.53, 15.22], [-5.31, 5.92, 15.95], [-3.41, 1.97, 15.99], [-2.71, 0.0, 16.32], [-2.71, 3.94, 16.32], [-2.01, 5.92, 16.64], [-0.1, 1.97, 16.68], [-4.39, 4.48, 17.42], [-4.39, 7.36, 17.42], [-1.68, 3.41, 18.07], [-1.68, 0.53, 18.07], [-2.81, 5.92, 18.81], [-4.71, 1.97, 18.85], [-5.42, 0.0, 19.18], [-5.42, 3.94, 19.18], [-0.7, 5.92, 19.5], [-2.61, 1.97, 19.54], [-3.73, 4.48, 20.28], [-3.73, 7.36, 20.28], [-1.04, 3.4, 20.9], [-1.03, 0.53, 20.91], [-5.35, 5.92, 21.67], [-3.39, 1.97, 21.82], [-2.7, 7.87, 21.96], [-2.7, 3.96, 21.97], [-1.96, 5.91, 22.3], [-0.08, 1.98, 22.29], [-4.36, 4.48, 23.13], [-4.35, 7.36, 23.13], [-1.63, 3.44, 23.74], [-1.64, 0.47, 23.75], [-2.79, 5.93, 24.39], [-4.86, 1.98, 24.69], [-5.38, 7.79, 24.91], [-5.37, 4.05, 24.9], [-0.7, 5.91, 25.39], [-2.73, 1.96, 24.88], [-3.58, 4.46, 25.84], [-3.58, 7.4, 25.84], [-7.4, 3.81, 6.96], [-7.4, 0.14, 6.96], [-8.04, 5.92, 7.63], [-10.26, 1.97, 7.41], [-0.17, 0.12, 7.82], [-0.17, 3.83, 7.82], [-5.92, 5.92, 7.97], [-8.18, 1.98, 7.97], [-9.26, 4.49, 8.92], [-9.26, 7.35, 8.92], [-6.43, 3.44, 9.56], [-6.43, 0.51, 9.57], [-10.69, 5.92, 10.23], [-8.84, 1.97, 10.24], [-8.16, 0.02, 10.6], [-8.16, 3.92, 10.6], [-7.45, 5.92, 10.85], [-5.53, 1.97, 10.99], [-9.79, 4.48, 11.75], [-9.79, 7.35, 11.75], [-7.1, 3.41, 12.36], [-7.1, 0.53, 12.36], [-8.23, 5.92, 13.1], [-10.13, 1.97, 13.13], [0.0, 0.0, 13.46], [0.0, 3.94, 13.46], [-6.12, 5.92, 13.79], [-8.02, 1.97, 13.82], [-9.15, 4.48, 14.56], [-9.15, 7.36, 14.56], [-6.44, 3.41, 15.22], [-6.44, 0.53, 15.22], [-10.73, 5.92, 15.95], [-8.83, 1.97, 15.99], [-8.13, 0.0, 16.32], [-8.13, 3.94, 16.32], [-7.42, 5.92, 16.64], [-5.52, 1.97, 16.68], [-9.81, 4.48, 17.42], [-9.81, 7.36, 17.42], [-7.1, 3.41, 18.07], [-7.1, 0.53, 18.07], [-8.23, 5.92, 18.81], [-10.13, 1.97, 18.85], [0.0, 0.0, 19.18], [0.0, 3.94, 19.18], [-6.12, 5.92, 19.5], [-8.02, 1.97, 19.54], [-9.15, 4.48, 20.28], [-9.15, 7.36, 20.28], [-6.44, 3.43, 20.97], [-6.43, 0.5, 20.97], [-10.68, 5.92, 21.62], [-8.79, 1.97, 21.71], [-8.11, 7.88, 22.05], [-8.11, 3.95, 22.05], [-7.45, 5.92, 22.41], [-5.57, 1.97, 22.44], [-9.83, 4.49, 23.15], [-9.81, 7.32, 23.16], [-7.07, 3.41, 23.82], [-7.07, 0.55, 23.81], [-8.2, 5.91, 24.62], [-10.12, 1.97, 24.42], [-10.75, 0.04, 24.83], [-10.77, 3.9, 24.83], [-6.11, 5.92, 25.09], [-8.08, 1.98, 25.26], [-9.05, 4.14, 25.84], [-9.04, 7.7, 25.84], [-0.48, 0.01, 39.12], [-2.58, 5.92, 38.39], [-10.26, 5.92, 38.38], [-3.57, 0.01, 36.35], [-0.37, 0.01, 35.95], [-2.66, 5.93, 35.47], [-1.04, 5.93, 33.75], [-3.33, 0.01, 33.29], [-0.21, 0.01, 32.83], [-9.4, 7.88, 31.13], [-0.9, 5.93, 30.72], [-3.14, 7.87, 30.09], [-1.52, 7.79, 28.36], [-4.03, 1.98, 28.2], [-0.67, 5.92, 27.18], [-5.89, 5.92, 39.12], [-7.99, 3.95, 38.39], [-4.84, 3.95, 38.38], [-8.99, 5.93, 36.35], [-5.79, 5.93, 35.95], [-8.07, 3.95, 35.47], [-6.45, 3.96, 33.75], [-8.74, 5.93, 33.29], [-5.63, 5.93, 32.83], [-4.03, 5.93, 31.03], [-6.32, 3.95, 30.66], [-8.56, 5.92, 30.19], [-7.09, 5.92, 28.36], [-9.39, 7.83, 28.06], [-6.22, 3.88, 27.61], [-0.48, 3.95, 39.12], [-2.58, 1.98, 38.39], [-10.26, 1.98, 38.38], [-3.57, 3.95, 36.35], [-0.37, 3.95, 35.95], [-2.66, 1.98, 35.47], [-1.04, 1.99, 33.75], [-3.33, 3.96, 33.29], [-0.21, 3.96, 32.83], [-9.4, 3.97, 31.13], [-0.9, 1.98, 30.62], [-3.15, 3.98, 30.09], [-1.52, 4.05, 28.37], [-3.91, 5.93, 27.57], [-0.94, 1.98, 27.27], [-5.89, 1.98, 39.12], [-7.99, 0.01, 38.39], [-4.84, 0.0, 38.38], [-8.99, 1.98, 36.35], [-5.79, 1.98, 35.95], [-8.07, 0.01, 35.47], [-6.45, 0.01, 33.75], [-8.74, 1.98, 33.29], [-5.63, 1.99, 32.83], [-3.99, 1.98, 31.09], [-6.32, 0.01, 30.66], [-8.66, 1.98, 30.23], [-7.25, 1.98, 28.38], [-9.39, 4.01, 28.06], [-6.21, 0.08, 27.61]], "relaxed_positions_A": [[-1.98, 3.81, 6.96], [-1.98, 0.14, 6.96], [-2.62, 5.92, 7.63], [-4.84, 1.97, 7.41], [-5.59, 0.12, 7.82], [-5.59, 3.83, 7.82], [-0.51, 5.92, 7.97], [-2.76, 1.98, 7.97], [-3.84, 4.49, 8.92], [-3.84, 7.35, 8.92], [-1.02, 3.44, 9.56], [-1.02, 0.51, 9.57], [-5.27, 5.92, 10.23], [-3.43, 1.97, 10.24], [-2.74, 0.02, 10.6], [-2.74, 3.92, 10.6], [-2.03, 5.92, 10.85], [-0.11, 1.97, 10.99], [-4.37, 4.48, 11.75], [-4.37, 7.35, 11.75], [-1.68, 3.41, 12.36], [-1.68, 0.53, 12.36], [-2.81, 5.92, 13.1], [-4.71, 1.97, 13.13], [-5.42, 0.0, 13.46], [-5.42, 3.94, 13.46], [-0.7, 5.92, 13.79], [-2.61, 1.97, 13.82], [-3.73, 4.48, 14.56], [-3.73, 7.36, 14.56], [-1.03, 3.41, 15.22], [-1.03, 0.53, 15.22], [-5.31, 5.92, 15.95], [-3.41, 1.97, 15.99], [-2.71, 0.0, 16.32], [-2.71, 3.94, 16.32], [-2.01, 5.92, 16.64], [-0.1, 1.97, 16.68], [-4.39, 4.48, 17.42], [-4.39, 7.36, 17.42], [-1.68, 3.41, 18.07], [-1.68, 0.53, 18.07], [-2.81, 5.92, 18.81], [-4.71, 1.97, 18.85], [-5.42, 0.0, 19.18], [-5.42, 3.94, 19.18], [-0.7, 5.92, 19.5], [-2.61, 1.97, 19.54], [-3.73, 4.48, 20.28], [-3.73, 7.36, 20.28], [-1.04, 3.4, 20.89], [-1.04, 0.55, 20.88], [-5.36, 5.92, 21.69], [-3.39, 1.97, 21.78], [-2.7, 7.87, 21.98], [-2.7, 3.96, 21.98], [-1.95, 5.91, 22.29], [-0.1, 1.97, 22.33], [-4.36, 4.47, 23.1], [-4.36, 7.37, 23.1], [-1.62, 3.42, 23.74], [-1.61, 0.51, 23.74], [-2.75, 5.93, 24.41], [-4.86, 1.98, 24.68], [-5.36, 7.77, 24.9], [-5.35, 4.07, 24.9], [-0.66, 5.92, 25.37], [-2.74, 1.95, 24.94], [-3.58, 4.47, 25.81], [-3.57, 7.41, 25.79], [-7.4, 3.81, 6.96], [-7.4, 0.14, 6.96], [-8.04, 5.92, 7.63], [-10.26, 1.97, 7.41], [-0.17, 0.12, 7.82], [-0.17, 3.83, 7.82], [-5.92, 5.92, 7.97], [-8.18, 1.98, 7.97], [-9.26, 4.49, 8.92], [-9.26, 7.35, 8.92], [-6.43, 3.44, 9.56], [-6.43, 0.51, 9.57], [-10.69, 5.92, 10.23], [-8.84, 1.97, 10.24], [-8.16, 0.02, 10.6], [-8.16, 3.92, 10.6], [-7.45, 5.92, 10.85], [-5.53, 1.97, 10.99], [-9.79, 4.48, 11.75], [-9.79, 7.35, 11.75], [-7.1, 3.41, 12.36], [-7.1, 0.53, 12.36], [-8.23, 5.92, 13.1], [-10.13, 1.97, 13.13], [0.0, 0.0, 13.46], [0.0, 3.94, 13.46], [-6.12, 5.92, 13.79], [-8.02, 1.97, 13.82], [-9.15, 4.48, 14.56], [-9.15, 7.36, 14.56], [-6.44, 3.41, 15.22], [-6.44, 0.53, 15.22], [-10.73, 5.92, 15.95], [-8.83, 1.97, 15.99], [-8.13, 0.0, 16.32], [-8.13, 3.94, 16.32], [-7.42, 5.92, 16.64], [-5.52, 1.97, 16.68], [-9.81, 4.48, 17.42], [-9.81, 7.36, 17.42], [-7.1, 3.41, 18.07], [-7.1, 0.53, 18.07], [-8.23, 5.92, 18.81], [-10.13, 1.97, 18.85], [0.0, 0.0, 19.18], [0.0, 3.94, 19.18], [-6.12, 5.92, 19.5], [-8.02, 1.97, 19.54], [-9.15, 4.48, 20.28], [-9.15, 7.36, 20.28], [-6.44, 3.43, 20.94], [-6.44, 0.52, 20.94], [-10.67, 5.91, 21.64], [-8.81, 1.97, 21.69], [-8.11, 7.9, 22.07], [-8.11, 3.94, 22.07], [-7.48, 5.92, 22.38], [-5.56, 1.97, 22.45], [-9.83, 4.48, 23.15], [-9.82, 7.34, 23.15], [-7.05, 3.4, 23.78], [-7.05, 0.56, 23.78], [-8.23, 5.91, 24.63], [-10.07, 1.97, 24.41], [-10.73, 0.07, 24.87], [-10.74, 3.86, 24.87], [-6.12, 5.92, 25.01], [-8.03, 1.98, 25.29], [-9.01, 4.13, 25.84], [-9.01, 7.7, 25.84], [-0.53, 0.0, 39.22], [-2.63, 5.92, 38.5], [-10.32, 5.92, 38.49], [-3.63, 0.0, 36.45], [-0.43, 0.01, 36.05], [-2.71, 5.92, 35.58], [-1.09, 5.93, 33.85], [-3.38, 0.01, 33.4], [-0.27, 0.01, 32.93], [-9.44, 7.87, 31.22], [-0.92, 5.92, 30.81], [-3.14, 7.89, 30.16], [-1.54, 7.8, 28.37], [-3.97, 1.98, 28.31], [-0.65, 5.92, 27.16], [-5.95, 5.92, 39.22], [-8.05, 3.95, 38.5], [-4.9, 3.94, 38.49], [-9.04, 5.92, 36.45], [-5.84, 5.92, 36.05], [-8.13, 3.95, 35.58], [-6.51, 3.95, 33.85], [-8.8, 5.93, 33.4], [-5.68, 5.93, 32.93], [-4.04, 5.92, 31.11], [-6.32, 3.97, 30.73], [-8.57, 5.92, 30.23], [-7.08, 5.92, 28.39], [-9.36, 7.83, 28.08], [-6.18, 3.88, 27.62], [-0.53, 3.95, 39.22], [-2.63, 1.97, 38.5], [-10.32, 1.97, 38.49], [-3.63, 3.95, 36.45], [-0.43, 3.95, 36.05], [-2.71, 1.98, 35.58], [-1.09, 1.98, 33.85], [-3.38, 3.95, 33.4], [-0.27, 3.95, 32.93], [-9.44, 3.98, 31.22], [-0.9, 1.98, 30.72], [-3.14, 3.96, 30.16], [-1.54, 4.04, 28.37], [-3.81, 5.93, 27.63], [-0.91, 1.98, 27.27], [-5.95, 1.97, 39.22], [-8.05, 0.0, 38.5], [-4.9, -0.0, 38.49], [-9.04, 1.98, 36.45], [-5.84, 1.98, 36.05], [-8.13, 0.01, 35.58], [-6.51, 0.01, 33.85], [-8.8, 1.98, 33.4], [-5.68, 1.98, 32.93], [-4.03, 1.98, 31.2], [-6.32, -0.01, 30.73], [-8.64, 1.98, 30.28], [-7.23, 1.98, 28.41], [-9.36, 4.01, 28.08], [-6.18, 0.07, 27.62]], "largest_force_eV_per_A": 0.018}, "run_times": ["structure search with the learned potential PET-MAD and D3 (200 atoms): 273 s on 16 vCPUs (Intel Xeon).", "r²SCAN+rVV10 potentials and edges of a bulk crystal in our DFT code (20 atoms): 13 s on 16 vCPUs (AMD EPYC).", "HSE06 band edges of a bulk crystal in our DFT code (20 atoms): 14 s on 60 vCPUs (AMD EPYC).", "r²SCAN+rVV10 relaxation of a slab in our DFT code, 3 runs (60 to 200 atoms): 42 to 726 s each on 16 vCPUs (AMD EPYC, Intel Xeon).", "r²SCAN+rVV10 single point of a slab in our DFT code (200 atoms): 161 s on 60 vCPUs (AMD EPYC).", "r²SCAN+rVV10 single point of a slab in our DFT code, 2 runs (60 to 140 atoms): 32 to 151 s each on 16 vCPUs (AMD EPYC, Intel Xeon)."]}